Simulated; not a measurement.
{"series": "Diffusion of Ca along grain boundaries of Cu (fcc)", "what_changes": "the boundary", "about": "These values are gathered from the members' own records, and the series may have further members that aren't given here. A pair of members is compared in the methods that have both. The methods disagree on it if two put it in opposite orders, each by more than any stated margin, and it's otherwise too close to tell if one is within that margin. Signs are counted likewise. A percentage is null where the mean size is within the margin. Agreement between methods doesn't show that they're right.", "quantities": [{"quantity": "activation energy in the easiest direction, in eV", "methods_and_checks": ["r²SCAN forms and saddles in the DFT code, from a learned potential's search, with the other methods as single points on those structures, scaled to their own lattices. They're at 0 K, with one defect in a small periodic cell. Each activation energy counts from the lowest state in its own cell, so a boundary that binds the mover can have a higher one than the crystal and still carry more. H, B, C, N and O were made to travel only as interstitials. This sort missed its lab check, of activation energies in metals. Differences between guests in one metal were off by 0.41 eV, or 148% of their measured size. Differences between metals' self-diffusion were off by 0.50 eV, or 54% of their measured size. Most guests' measurements are of the triple product, which includes segregation, and were compared with the route's top over the guest in the perfect crystal. The median of three of our higher-energy boundaries stood for a polycrystal. Each was taken in its easiest direction, though a real polycrystal needs the harder ones too."], "members": [{"member": "Σ3 (111)[1-10] symmetric tilt boundary", "r²SCAN": 1.26, "PBEsol": 1.38, "RPBE": 1.07}, {"member": "Σ11 (113)[1-10] symmetric tilt boundary", "r²SCAN": 2.03, "PBEsol": 2.06, "RPBE": 1.79}, {"member": "Σ5 (310)[001] symmetric tilt boundary", "note": "For Ca as an interstitial, or on a site beside an interstitial Cu atom, at the boundary: its highest hop along [001] moves 8 atoms at once, by 10.8 Å in all, in a cell only 9.1 Å wide, so its barrier may depend on that width.", "r²SCAN": 2.15, "PBEsol": 2.12, "RPBE": 1.88}, {"member": "Σ5 (210)[001] symmetric tilt boundary", "r²SCAN": 2.21, "PBEsol": 2.21, "RPBE": 1.9}], "agreement": {"all methods": {"on_each_member's_sign": {"agree": 4, "disagree": 0}, "on_each_pair's_order": {"agree": 5, "disagree": 0, "too_close_to_tell": 1}}, "PBEsol against r²SCAN": {"on_each_member's_sign": {"agree": 4, "disagree": 0}, "on_each_pair's_order": {"agree": 6, "disagree": 0}, "mean_difference": 0.03, "mean_absolute_difference_as_percent_of_the_mean_size": 2.4, "mean_absolute_difference_in_changes_between_members_as_percent_of_their_mean_size": 16.2}, "RPBE against r²SCAN": {"on_each_member's_sign": {"agree": 4, "disagree": 0}, "on_each_pair's_order": {"agree": 5, "disagree": 0, "too_close_to_tell": 1}, "mean_difference": -0.252, "mean_absolute_difference_as_percent_of_the_mean_size": 13.2, "mean_absolute_difference_in_changes_between_members_as_percent_of_their_mean_size": 13.1}}}, {"quantity": "segregation energy of the lowest state, in eV (negative where it's bound)", "methods_and_checks": ["r²SCAN forms and saddles in the DFT code, from a learned potential's search, with the other methods as single points on those structures, scaled to their own lattices. They're at 0 K, with one defect in a small periodic cell. Each activation energy counts from the lowest state in its own cell, so a boundary that binds the mover can have a higher one than the crystal and still carry more. H, B, C, N and O were made to travel only as interstitials. This sort missed its lab check, of activation energies in metals. Differences between guests in one metal were off by 0.41 eV, or 148% of their measured size. Differences between metals' self-diffusion were off by 0.50 eV, or 54% of their measured size. Most guests' measurements are of the triple product, which includes segregation, and were compared with the route's top over the guest in the perfect crystal. The median of three of our higher-energy boundaries stood for a polycrystal. Each was taken in its easiest direction, though a real polycrystal needs the harder ones too."], "members": [{"member": "Σ3 (111)[1-10] symmetric tilt boundary"}, {"member": "Σ11 (113)[1-10] symmetric tilt boundary", "r²SCAN": -1.32, "PBEsol": -1.21, "RPBE": -1.18}, {"member": "Σ5 (310)[001] symmetric tilt boundary", "note": "For Ca as an interstitial, or on a site beside an interstitial Cu atom, at the boundary: its highest hop along [001] moves 8 atoms at once, by 10.8 Å in all, in a cell only 9.1 Å wide, so its barrier may depend on that width.", "r²SCAN": -2.38, "PBEsol": -2.29, "RPBE": -2.11}, {"member": "Σ5 (210)[001] symmetric tilt boundary", "r²SCAN": -2.47, "PBEsol": -2.41, "RPBE": -2.19}]}, {"quantity": "activation energy in the easiest direction less the perfect crystal's, in eV", "methods_and_checks": ["r²SCAN forms and saddles in the DFT code, from a learned potential's search, with the other methods as single points on those structures, scaled to their own lattices. They're at 0 K, with one defect in a small periodic cell. Each activation energy counts from the lowest state in its own cell, so a boundary that binds the mover can have a higher one than the crystal and still carry more. H, B, C, N and O were made to travel only as interstitials. This sort missed its lab check, of activation energies in metals. Differences between guests in one metal were off by 0.41 eV, or 148% of their measured size. Differences between metals' self-diffusion were off by 0.50 eV, or 54% of their measured size. Most guests' measurements are of the triple product, which includes segregation, and were compared with the route's top over the guest in the perfect crystal. The median of three of our higher-energy boundaries stood for a polycrystal. Each was taken in its easiest direction, though a real polycrystal needs the harder ones too."], "members": [{"member": "Σ3 (111)[1-10] symmetric tilt boundary", "r²SCAN": -0.09, "PBEsol": -0.09, "RPBE": -0.09}, {"member": "Σ11 (113)[1-10] symmetric tilt boundary", "r²SCAN": 0.68, "PBEsol": 0.59, "RPBE": 0.63}, {"member": "Σ5 (310)[001] symmetric tilt boundary", "note": "For Ca as an interstitial, or on a site beside an interstitial Cu atom, at the boundary: its highest hop along [001] moves 8 atoms at once, by 10.8 Å in all, in a cell only 9.1 Å wide, so its barrier may depend on that width.", "r²SCAN": 0.8, "PBEsol": 0.64, "RPBE": 0.72}, {"member": "Σ5 (210)[001] symmetric tilt boundary", "r²SCAN": 0.86, "PBEsol": 0.74, "RPBE": 0.74}], "agreement": {"all methods": {"on_each_member's_sign": {"agree": 4, "disagree": 0}, "on_each_pair's_order": {"agree": 4, "disagree": 0, "too_close_to_tell": 2}}, "PBEsol against r²SCAN": {"on_each_member's_sign": {"agree": 4, "disagree": 0}, "on_each_pair's_order": {"agree": 5, "disagree": 0, "too_close_to_tell": 1}, "mean_difference": -0.0925, "mean_absolute_difference_as_percent_of_the_mean_size": 15.2, "mean_absolute_difference_in_changes_between_members_as_percent_of_their_mean_size": 17.2}, "RPBE against r²SCAN": {"on_each_member's_sign": {"agree": 4, "disagree": 0}, "on_each_pair's_order": {"agree": 5, "disagree": 0, "too_close_to_tell": 1}, "mean_difference": -0.0625, "mean_absolute_difference_as_percent_of_the_mean_size": 10.3, "mean_absolute_difference_in_changes_between_members_as_percent_of_their_mean_size": 13.1}}}, {"quantity": "activation energy of that mover's dilute flux in the easiest direction less the perfect crystal's, in eV (with the segregation energy counted)", "methods_and_checks": ["r²SCAN forms and saddles in the DFT code, from a learned potential's search, with the other methods as single points on those structures, scaled to their own lattices. They're at 0 K, with one defect in a small periodic cell. Each activation energy counts from the lowest state in its own cell, so a boundary that binds the mover can have a higher one than the crystal and still carry more. H, B, C, N and O were made to travel only as interstitials. This sort missed its lab check, of activation energies in metals. Differences between guests in one metal were off by 0.41 eV, or 148% of their measured size. Differences between metals' self-diffusion were off by 0.50 eV, or 54% of their measured size. Most guests' measurements are of the triple product, which includes segregation, and were compared with the route's top over the guest in the perfect crystal. The median of three of our higher-energy boundaries stood for a polycrystal. Each was taken in its easiest direction, though a real polycrystal needs the harder ones too."], "members": [{"member": "Σ3 (111)[1-10] symmetric tilt boundary"}, {"member": "Σ11 (113)[1-10] symmetric tilt boundary", "r²SCAN": -0.64, "PBEsol": -0.63, "RPBE": -0.55}, {"member": "Σ5 (310)[001] symmetric tilt boundary", "note": "For Ca as an interstitial, or on a site beside an interstitial Cu atom, at the boundary: its highest hop along [001] moves 8 atoms at once, by 10.8 Å in all, in a cell only 9.1 Å wide, so its barrier may depend on that width.", "r²SCAN": -1.58, "PBEsol": -1.65, "RPBE": -1.38}, {"member": "Σ5 (210)[001] symmetric tilt boundary", "r²SCAN": -1.61, "PBEsol": -1.67, "RPBE": -1.44}]}]}